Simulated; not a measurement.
{"formula": "La3AcZr4O14", "space_group": "R-3m", "property": "band gap", "method": {"name": "HSE06, without phonons or spin–orbit coupling, but for the values that name the coupling", "program": "dft", "known_error": "In our tests on crystals other than halides to which it gave 4 to 6 eV, HSE06 missed 14 measured band gaps by 0.4 eV on average, nearly always too narrow, and 28 edges of absorption by as much, either way."}, "notes": ["The change that spin–orbit coupling makes to the gap is from HSE06 made self-consistent with it."], "structure": {"cell": {"a": 7.681, "c": 18.821}, "sites": [["La", "9d", 0.5, 0, 0.5], ["Ac", "3a", 0, 0, 0], ["Zr", "3b", 0, 0, 0.5], ["Zr", "9e", 0.5, 0, 0], ["O", "6c", 0, 0, 0.1288], ["O", "18h", 0.137, 0.863, 0.4435], ["O", "18h", 0.1364, 0.8636, 0.694]], "relaxed_in": "r²SCAN", "starting_structure": "a guess, made by putting other elements into another crystal's structure, and relaxing or resizing it with learned potentials"}, "values": {"band_gap_eV": 5.65, "gap_type": "direct", "valence_top_at": "Γ", "conduction_bottom_at": "Γ", "least_direct_gap_eV": 5.65, "band_gap_with_spin_orbit_eV": 5.63, "least_direct_gap_with_spin_orbit_eV": 5.63}, "ground_state": {"method": "r²SCAN", "program": "dft", "energy_above_hull_meV_per_atom": 0, "band_gap_eV": 4.61, "band_gap_with_spin_orbit_eV": 4.59, "magnetic_order": "none"}, "run_times": {"this_property": ["HSE06 single point with band energies (22 atoms, 16 k-points, bands at 2 k-points): 22 s on 32 vCPUs (Intel Xeon).", "HSE06 single point (22 atoms, 16 k-points): 16 s on 16 vCPUs (Intel Xeon).", "HSE06+SOC single point (22 atoms, 16 k-points): 4.8 min on 32 vCPUs (Intel Xeon).", "Together these used 2.9 vCPU-hours."]}}